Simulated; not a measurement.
{"series": "Adsorption of CF2 on monoclinic ZrO₂(-111)", "what_changes": "how the surface is ended", "about": "These values are gathered from the members' own records, and the series may have further members that aren't given here. A pair of members is compared in the methods that have both. The methods disagree on it if two put it in opposite orders, each by more than any stated margin, and it's otherwise too close to tell if one is within that margin. Signs are counted likewise. A percentage is null where the mean size is within the margin. Agreement between methods doesn't show that they're right.", "quantities": [{"quantity": "adsorption energy, in eV", "methods_and_checks": ["Plane-wave PAW DFT, with one adsorbate in a periodic slab's cell. A learned potential proposed the poses, r²SCAN+rVV10 relaxed the best, and the other functionals took its lowest structure, which they relaxed again on metals and left as it was elsewhere, so another form may be lower in them. Each value is for the lowest structure found in which the adsorbate stays whole, counted from the clean slab and the free adsorbate, and is negative for binding. A member that reacted in every start, or in effect in its lowest structure, is missing. Reactions weren't searched for and no barrier was calculated, so a member with no remark on a lower product may be only metastable too. Members can also differ in their cell, as each one's coverage shows, and unlike surfaces in their slab's thickness and in how fully they're ended."], "members": [{"member": "bare monoclinic ZrO₂(-111)", "note": "0.8 per nm²; C bonded to the surface's Zr at 2.42 Å, with 1 C–F bond much stretched, with 1 Zr–O bond of the slab opened; the search also met a lower product of a reaction, at -3.34 eV in r²SCAN+rVV10; its class is unchecked against measurements; its own record has a doubt", "r²SCAN+rVV10": -2.13, "rev-vdW-DF2": -1.87, "RPBE-D3": -1.51, "HSE06-D3": -2.14, "ωB97M-V": -1.94}, {"member": "fluorinated monoclinic ZrO₂(-111), with 18.0 F per nm²", "note": "0.8 per nm²; C bonded to the surface's Zr at 2.52 Å; counted from a metastable form of the clean slab; its class is unchecked against measurements", "r²SCAN+rVV10": -0.98, "rev-vdW-DF2": -0.77, "RPBE-D3": -0.48, "HSE06-D3": -0.86, "ωB97M-V": -0.87}, {"member": "hydroxylated monoclinic ZrO₂(-111), with 4.5 bridging OH per nm²", "note": "0.8 per nm²; C bonded to the surface's Zr at 2.38 Å, hydrogen-bonded; the search also met a lower product of a reaction, at -1.97 eV in r²SCAN+rVV10; its class is unchecked against measurements", "r²SCAN+rVV10": -1.8, "rev-vdW-DF2": -1.52, "RPBE-D3": -1.11, "HSE06-D3": -1.75, "ωB97M-V": -1.61}, {"member": "hydroxylated monoclinic ZrO₂(-111), with 2.3 terminal OH, 2.3 bridging OH and 2.3 H₂O per nm²", "note": "0.8 per nm²; C bonded to the surface's Zr at 2.25 Å, hydrogen-bonded, with 1 O–H bond of the slab opened; the search also met a lower product of a reaction, at -3.45 eV in r²SCAN+rVV10; its class is unchecked against measurements", "r²SCAN+rVV10": -1.81, "rev-vdW-DF2": -1.62, "RPBE-D3": -1.32, "HSE06-D3": -1.77, "ωB97M-V": -1.56}], "agreement": {"margin": 0.05, "all methods": {"on_each_member's_sign": {"agree": 4, "disagree": 0}, "on_each_pair's_order": {"agree": 5, "disagree": 0, "too_close_to_tell": 1}}, "rev-vdW-DF2 against r²SCAN+rVV10": {"on_each_member's_sign": {"agree": 4, "disagree": 0}, "on_each_pair's_order": {"agree": 5, "disagree": 0, "too_close_to_tell": 1}, "mean_difference": 0.235, "mean_absolute_difference_as_percent_of_the_mean_size": 14.0, "mean_absolute_difference_in_changes_between_members_as_percent_of_their_mean_size": 9.2}, "RPBE-D3 against r²SCAN+rVV10": {"on_each_member's_sign": {"agree": 4, "disagree": 0}, "on_each_pair's_order": {"agree": 5, "disagree": 0, "too_close_to_tell": 1}, "mean_difference": 0.575, "mean_absolute_difference_as_percent_of_the_mean_size": 34.2, "mean_absolute_difference_in_changes_between_members_as_percent_of_their_mean_size": 20.8}, "HSE06-D3 against r²SCAN+rVV10": {"on_each_member's_sign": {"agree": 4, "disagree": 0}, "on_each_pair's_order": {"agree": 5, "disagree": 0, "too_close_to_tell": 1}, "mean_difference": 0.05, "mean_absolute_difference_as_percent_of_the_mean_size": 3.3, "mean_absolute_difference_in_changes_between_members_as_percent_of_their_mean_size": 11.6}, "ωB97M-V against r²SCAN+rVV10": {"on_each_member's_sign": {"agree": 4, "disagree": 0}, "on_each_pair's_order": {"agree": 5, "disagree": 0, "too_close_to_tell": 1}, "mean_difference": 0.185, "mean_absolute_difference_as_percent_of_the_mean_size": 11.0, "mean_absolute_difference_in_changes_between_members_as_percent_of_their_mean_size": 12.1}}}]}